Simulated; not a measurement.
{"property": "nucleation of a metal on a surface: a small cluster, flat against heaped", "metal": "In", "atoms": 2, "substrate": "Al(111)", "series": ["In clusters on Al(111), by the number of atoms", "Clusters of 2 atoms on Al(111), by the metal", "Clusters of 2 In atoms, by the substrate"], "slab": "The slab was cut from the bulk crystal, and its lowest 32 atoms are held. Its cell has 64 atoms.", "method": "Plane-wave PAW DFT, with a dipole correction, a 3×3 k-mesh and 0.15 eV of Gaussian smearing, from which the energies are extrapolated to none. r²SCAN+rVV10 (cutoff 450 eV) chose the structures. RPBE (420 eV) and PBEsol (420 eV) relaxed those again wherever they give a value, with no wider search. Each of these has its own lattice constant. In the DFT code each final energy had a search for lower electronic states with collinear spins, which doesn't try every magnetic order. There is no spin–orbit, zero-point or thermal term, and no vibrations were calculated. The free atom is in each method's lowest state, which needn't be the real atom's.", "search": "The learned potentials PET-MAD-S v1.6.0 and PET-OMat-S v1.0.0 (with D3) relaxed 200 random, grown and altered starts, and any that split or came within 4.3 Å of its periodic image was dropped. r²SCAN+rVV10 at 450 eV on a 2×2 k-mesh shifted off Γ began to relax 6 of their low structures, and went on with 4, of which 2 had the full settings. A potential also chose some of the relaxations' steps, but every structure here ends on DFT's own forces (at most 0.06 eV/Å, or 0.08 in the other relaxed methods).", "definitions": "A cluster is heaped if an atom sits on top of others, or stands over 1.2 Å above one and clearly further from the slab, so an upright one counts. Any other is called flat, and can be tilted, puckered or even three-dimensional. Either may be a saddle. One under which a bond of the slab has parted counts apart, as reacted. Reactions, alloying and defects weren't searched for. But for their difference, the energies are of the lower of flat and heaped, and a positive binding is a gain.", "known_errors": "This method missed our own marks against measurements. In r²SCAN+rVV10, dimers' binding on metals had a median error of 47% (0.09 eV; always guessing the measured median gives 34%), too strong in 6 of 14, with the right sign in 10 of 11 changes over 0.1 eV. Lone atoms' binding, nearly all on metals, had a median error of 26% (0.53 eV; always guessing the measured median gives 15%), too strong in 21 of 26, with the right sign in 48 of 62 changes over 0.1 eV. Whether the flat cluster of six is the lower gave the observed wetting in 50 of 59 pairs, and wrongly said 'wets' in 9 and 'does not wet' in 0, while guessing that metals alone are wetted gets 50. No nitride, silica or passivated face was among these. A search of twice the effort from another seed, on 25 random pairs of this sort, ended over 0.1 eV lower for 8 of 129 structures and as much higher for 1 (by at most 1.2 eV, or 11% of that one's binding against free atoms). It found 6 forms that the first hadn't, and missed 3. With a denser mesh (and a metal one layer thicker) or a wider sheet, the binding per atom of 12 clusters of four against free atoms moved by at most 0.09 eV (2%). Heaped less flat moved by at most 0.11 eV (10% of its mean size), but for one case whose new search missed the lowest heap, by 2.0 eV.", "energies_eV": {"binding per atom, against lone adatoms": {"r²SCAN+rVV10": 0.1, "RPBE": 0.05, "PBEsol": 0.1}, "binding of the last atom, against a lone adatom": {"r²SCAN+rVV10": 0.2, "RPBE": 0.1, "PBEsol": 0.2}, "binding per atom, against free atoms": {"r²SCAN+rVV10": 2.51, "RPBE": 1.97, "PBEsol": 2.61}}, "agreement_on_the_sign": {"binding per atom, against lone adatoms": "all 3 methods agree"}, "forms_not_found": {"heaped": "Of the heaped structures that r²SCAN+rVV10 followed, 1 became flat."}, "structures_in_r²SCAN+rVV10": {"surface_cell_ang": [[11.28, 0.0], [5.64, 9.77]], "flat": {"shape": "a line", "raised_atoms": 0, "distances_between_neighbours_ang": [3.07], "each_atom's_nearest_in_the_slab_ang": ["Al 2.91, Al 2.91, Al 2.91", "Al 2.90, Al 2.92, Al 2.93"], "heights_over_the_clean_slab's_highest_atom_but_H_ang": [2.34, 2.36], "largest_move_of_a_slab_atom_but_H_ang": 0.14, "atoms'_Hirshfeld_moments_muB": [0.0, 0.0], "moment_of_the_cell_muB": 0.0, "work_function_eV": 4.13, "binding_within_the_cluster_lifted_off_and_frozen_eV": 1.41, "binding_of_that_frozen_cluster_to_the_slab_eV": 3.6, "distance_to_its_periodic_image_ang": 8.7, "atoms_from_its_middle_ang": ["In 0.01 1.54 -0.01", "In -0.01 -1.54 0.01"], "nearest_slab_atoms_ang": ["Al -1.43 -2.46 -2.34", "Al -1.44 2.49 -2.34", "Al 0.03 0.01 -2.48", "Al 1.48 2.49 -2.34", "Al 1.48 -2.45 -2.33"]}}, "lone_adatom": {"binding_against_the_free_atom_eV": {"r²SCAN+rVV10": 2.41, "RPBE": 1.91, "PBEsol": 2.51}, "in_r²SCAN+rVV10": {"each_atom's_nearest_in_the_slab_ang": ["Al 2.88, Al 2.88, Al 2.89"], "heights_over_the_clean_slab's_highest_atom_but_H_ang": [2.28], "largest_move_of_a_slab_atom_but_H_ang": 0.09, "atoms'_Hirshfeld_moments_muB": [0.0], "moment_of_the_cell_muB": 0.0, "work_function_eV": 4.09}}, "free_atom's_unpaired_electrons": {"r²SCAN+rVV10": 1.0, "RPBE": 1.0, "PBEsol": 1.0}, "clean_slab_in_r²SCAN+rVV10": {"work_function_eV": 4.14}, "run_times": ["search for a cluster's structures on the learned potential PET-MAD-S v1.6.0, 2 runs (65 to 66 atoms): 93 to 439 s each on 8 vCPUs (AMD EPYC, Intel Xeon).", "search for a cluster's structures on the learned potential PET-OMat-S v1.0.0, 2 runs (65 to 66 atoms): 53 to 245 s each on 8 vCPUs (AMD EPYC, Intel Xeon).", "r²SCAN+rVV10 points of a first look at a cluster (first steps chosen on PET-MAD-S v1.6.0, corrected to them), in the DFT code, 6 runs (65 to 66 atoms): 39 to 61 s each on 8 vCPUs (AMD EPYC, AMD EPYC 9755, Intel Xeon).", "r²SCAN+rVV10 points of a first look at a cluster (first steps chosen on PET-OMat-S v1.0.0, corrected to them), in the DFT code, 3 runs (65 to 66 atoms): 38 to 72 s each on 8 vCPUs (AMD EPYC 9755, Intel Xeon).", "r²SCAN+rVV10 points that relax a cluster (first steps chosen on PET-MAD-S v1.6.0, corrected to them), in the DFT code (66 atoms): 140 s on 8 vCPUs (AMD EPYC).", "r²SCAN+rVV10 points that relax a cluster, with the search for lower states (first steps chosen on PET-MAD-S v1.6.0, corrected to them), in the DFT code, 4 runs (65 to 66 atoms): 155 to 295 s each on 16 vCPUs (AMD EPYC, Intel Xeon).", "RPBE points that relax a cluster, with the search for lower states (first steps chosen on PET-MAD-S v1.6.0, corrected to them), in the DFT code, 2 runs (65 to 66 atoms): 83 to 205 s each on 16 vCPUs (AMD EPYC, Intel Xeon).", "PBEsol points that relax a cluster, with the search for lower states (first steps chosen on PET-MAD-S v1.6.0, corrected to them), in the DFT code, 2 runs (65 to 66 atoms): 81 to 116 s each on 16 vCPUs (Intel Xeon).", "r²SCAN+rVV10 single points of a cluster lifted off its slab, with the search for lower states, in the DFT code (2 atoms): 108 s on 8 vCPUs (AMD EPYC).", "r²SCAN+rVV10 relaxation of a bulk metal in the DFT code (1 atoms): 7 s on 8 vCPUs (AMD EPYC).", "r²SCAN+rVV10 relaxation of a clean slab (64 atoms): 83 s on 16 vCPUs (AMD EPYC).", "test of whether clusters break a slab's bonds, on the learned potential PET-MAD-S v1.6.0 (68 atoms): 72 s on 4 vCPUs (Intel Xeon).", "test of whether clusters break a slab's bonds, on the learned potential PET-OMat-S v1.0.0 (68 atoms): 68 s on 4 vCPUs (Intel Xeon).", "RPBE relaxation of a bulk metal in the DFT code (1 atoms): 6 s on 8 vCPUs (AMD EPYC).", "RPBE relaxation of a clean slab, 2 runs (64 atoms): 8 to 51 s each on 16 vCPUs (AMD EPYC).", "PBEsol relaxation of a bulk metal in the DFT code (1 atoms): 5 s on 8 vCPUs (AMD EPYC).", "PBEsol relaxation of a clean slab, 2 runs (64 atoms): 7 to 42 s each on 16 vCPUs (AMD EPYC).", "r²SCAN+rVV10 single point of a clean slab, with the search for lower states, in the DFT code (64 atoms): 96 s on 16 vCPUs (AMD EPYC).", "r²SCAN+rVV10 states of a free atom in the DFT code (1 atoms): 169 s on 8 vCPUs (AMD EPYC).", "RPBE single point of a clean slab, with the search for lower states, in the DFT code (64 atoms): 65 s on 16 vCPUs (AMD EPYC).", "RPBE states of a free atom in the DFT code (1 atoms): 86 s on 8 vCPUs (AMD EPYC).", "PBEsol single point of a clean slab, with the search for lower states, in the DFT code (64 atoms): 65 s on 16 vCPUs (AMD EPYC).", "PBEsol states of a free atom in the DFT code (1 atoms): 49 s on 8 vCPUs (AMD EPYC)."]}